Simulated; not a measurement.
{"formula": "La2InSe", "space_group": "Cmcm", "property": "Bader charges", "method": {"name": "r²SCAN+rVV10, with Bader's analysis of the density", "program": "our DFT code", "known_error": "In our tests on over 100 crystals, our DFT code's and VASP's mean charges of an element differed by 0.01 e in the median, and by about 0.3 e at most, in perchlorates, where our DFT code's match a calculation with all the electrons."}, "notes": ["Sites are numbered by element in the order of the structure's list, and are given only where an element's atoms differ by 0.05 e or more.", "A Bader charge is not an oxidation state: in a salt it's usually smaller, and in an alloy it also counts how the atoms share the space.", "Our own script averages the atoms' charges, and gives any maximum of the density on a bond between two like atoms of a non-metal or metalloid to those atoms.", "Electrons between the atoms, as in an electride, count as an atom's unless the density has a maximum there."], "structure": {"cell": {"a": 4.502, "b": 24.437, "c": 4.435}, "sites": [["La", "4c", 0, 0.07, 0.25], ["La", "4c", 0, 0.3151, 0.25], ["In", "4c", 0, 0.4598, 0.25], ["Se", "4c", 0, 0.1924, 0.25]], "relaxed_in": "r²SCAN+rVV10", "starting_structure": "a guess, made by putting other elements into a known structure and scaling its cell"}, "values": {"mean_charges_e": {"La": 1.41, "In": -1.3, "Se": -1.53}, "charges_of_unlike_sites_e": {"La1": 1.31, "La2": 1.52}, "mean_basin_volumes_Å3": {"La": 25.8, "In": 35.2, "Se": 35.1}}, "ground_state": {"method": "r²SCAN+rVV10", "program": "our DFT code", "energy_above_hull_meV_per_atom": 41, "magnetic_order": "none"}, "run_times": {"this_property": ["Our DFT code, r²SCAN+rVV10 single point with Bader charges (8 atoms, 432 k-points): 15 s on 16 vCPUs (AMD EPYC)."]}}